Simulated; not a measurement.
{"material": "I-42d ZnSiAs₂(110) on Fm-3m BaF₂(110)", "family": "junctions of semiconductors and insulators", "design": {"substrate": "BaF2", "film": "ZnSiAs2", "fit": 1}, "method": "One abrupt interface between two stoichiometric slabs in vacuum, at 0 K, with the film strained to the substrate. Indices are on the axes of each space group's standard setting. Each crystal was relaxed beforehand in r²SCAN+rVV10 in VASP. The learned potential PET-MAD ranked its faces and endings, and with D3 chose the arrangement, and but for magnetic metals and some other magnets set the film's thinning and inner displacements and each slab's far face, which DFT holds as they are. r²SCAN+rVV10 in our DFT code (PAW, 480 eV, dipole correction) relaxed up to 6 Å on each side of the interface, and the same atoms of each slab alone, for up to three pairs of endings. The values are those of the pair with the highest work of separation less the cost of its two cuts, which is the potential's less what the bare slabs gain in DFT. Band edges are those of the unstrained bulk crystals in HSE06, plus any spin–orbit shift from r²SCAN in VASP, lined up by the atoms' potentials in each slab's middle, and followed to the interface along any field there.", "check_against_measurements": {"summary": "The valence offsets were compared with published measurements on 103 pairs, whatever face was measured, and the conduction offsets on 40, many of them derived from measured gaps. They were 0.91 and 0.93 eV off (root mean square). Half of the valence offsets were within 0.38 eV, but 19 missed by over 1 eV, and the worst by 3.9 eV. Sorted afterwards, those with a face that is said to be made neutral by a partly filled plane, or with a warning of a field, did no better than predicting no change, and those with a gap of over 6 eV were about 1.2 eV off. The work and the dipole are unchecked. About a fifth of the library was added after this comparison: most of its magnets, ordered alloys and semimetals, every crystal of over 24 atoms, and those with Pr, Nd or a noble gas.", "properties": {"valence offset": {"bar": "missed, with a mean error in a change of 0.92 eV, against a bar of 0.35 and 1.76 for predicting no change", "least_change_taken_as_resolved": "0.95 eV"}, "conduction offset": {"bar": "missed, with a mean error in a change of 0.70 eV, against a bar of 0.35 and 1.42 for predicting no change", "least_change_taken_as_resolved": "0.95 eV"}}}, "known_limit": "Our DFT code often warns that a k-mesh, which is shifted off Γ, lacks the crystal's symmetry. For 107 bulk crystals with that warning, the HSE06 gaps were within 0.1 eV of VASP's. Its effect on the slabs is untested.", "warnings": ["Nothing tests how far the two crystals would react in time, or whether this interface could be grown. Other faces, endings or oxygen contents can give very different values."], "substrate": {"formula": "BaF2", "space_group": "Fm-3m", "lattice_lengths_A": [6.155, 6.155, 6.155], "face": "(110)", "cells_in_the_ending": 1, "outer_planes_before_relaxing": "BaF₂, BaF₂ at 2.2 Å", "on_the_relaxed_bare_face": "each element's outermost atom lies at a depth of 0.0 Å for F and 0.1 Å for Ba", "hse06_gap_eV": 8.84, "r2scan_rvv10_gap_without_spin_orbit_coupling_eV": 7.31, "spin_orbit_coupling_included": true, "bare_ionisation_energy_eV": 8.22, "bare_electron_affinity_eV": -0.61}, "film": {"formula": "ZnSiAs2", "space_group": "I-42d", "lattice_lengths_A": [5.592, 5.592, 10.902], "face": "(110)", "cells_in_the_ending": 1, "outer_planes_before_relaxing": "ZnSiAs₂, ZnSiAs₂ at 2.0 Å", "on_the_relaxed_bare_face": "each element's outermost atom lies at a depth of 0.0 Å for As, 0.9 Å for Zn and 0.9 Å for Si", "note": "The lattice lengths are the unstrained crystal's, and the bare levels the strained film's.", "hse06_gap_eV": 1.69, "r2scan_rvv10_gap_without_spin_orbit_coupling_eV": 1.37, "spin_orbit_coupling_included": true, "bare_ionisation_energy_eV": 5.25, "bare_electron_affinity_eV": 3.56}, "fit": "2 cells of ZnSiAs₂(110) on 3 of BaF₂(110), with [1-10] along [1-1-2], in 80.4 Å² and 177 atoms; the film is strained by −2.2% and −4.7% in the plane and +1.9% along its normal", "values": {"valence_offset_eV": 3.6, "conduction_offset_eV": -3.55, "work_of_separation_J_per_m2": 0.23, "shortest_distance_across_A": 2.79, "interface_dipole_eV": 0.63, "alignment": "straddling (type I), with the lower conduction edge in ZnSiAs₂ and the higher valence edge in ZnSiAs₂"}, "standard_errors": {}, "definitions": {"valence_offset_eV": "The film's valence edge less the substrate's.", "conduction_offset_eV": "The film's conduction edge less the substrate's.", "work_of_separation_J_per_m2": "The energy to part the interface into two relaxed slabs, with the film still strained.", "shortest_distance_across_A": "The shortest distance between an atom of the substrate and one of the film.", "interface_dipole_eV": "How far joining raises the film's levels against the substrate's, from where a common vacuum level puts them."}, "search": ["the learned potential PET-MAD, with D3's dispersion, relaxed 32 placings, and has a work of separation of 0.24 J/m² for this one", "BaF₂ ends, before relaxing and in one cell of its face, in BaF₂, BaF₂ at 2.2 Å", "ZnSiAs₂ ends, before relaxing and in one cell of its face, in ZnSiAs₂, ZnSiAs₂ at 2.0 Å"], "other_endings": [], "bonding": "shortest distance across 2.79 Å (As–F, the film's atom first); contacts within 1.17 times their covalent radii and 0.7 Å of both atoms' shortest: As–Ba 3.7 per nm² at 3.41–3.90 Å, Zn–Ba 1.2 per nm² at 3.83 Å", "structure": {"cell_A": [[4.352, 6.155, 0.0], [-8.705, 6.155, 0.0], [0.0, 0.0, 57.6]], "symbols": "Ba F F Ba F F Ba F F Ba F F Ba F F Ba F F Ba F F Ba F F Ba F F Ba F F Ba F F Ba F F Ba F F Ba F F Ba F F Ba F F Ba F F Ba F F Ba F F Ba F F Ba F F Ba F F Ba F F Ba F F Ba F F Ba F F Ba F F As Zn Si As As Zn Si As As Zn Si As As Zn Si As As Zn Si As As Zn Si As As Zn Si As As Zn Si As As Zn Si As As Zn Si As As Zn Si As As Zn Si As As Zn Si As As Zn Si As As Zn Si As As Zn Si As As Zn Si As As Zn Si As As Zn Si As As Zn Si As As Zn Si As As Zn Si As As Zn Si As As Zn Si As", "substrate_atoms": 81, "positions_from_the_learned_potential_A": [[-4.35, 6.16, 7.29], [-2.18, 7.58, 7.21], [-6.53, 4.73, 7.2], [-2.18, 9.23, 9.27], [-4.35, 10.78, 9.35], [-4.35, 7.68, 9.35], [-4.35, 6.16, 11.54], [-2.18, 7.7, 11.51], [-2.18, 10.77, 11.51], [-2.18, 9.23, 13.71], [-4.35, 10.77, 13.71], [-4.35, 7.69, 13.71], [-4.35, 6.16, 15.88], [-2.18, 7.69, 15.88], [-6.53, 4.62, 15.88], [-2.18, 9.23, 18.06], [-4.35, 10.77, 18.06], [-4.35, 7.69, 18.06], [-4.35, 6.16, 20.24], [-2.18, 7.7, 20.24], [-2.18, 10.77, 20.24], [-2.18, 9.24, 22.49], [-4.35, 10.78, 22.45], [-4.35, 7.68, 22.41], [-4.34, 6.15, 24.47], [-2.19, 7.6, 24.52], [-6.49, 4.67, 24.58], [4.35, 6.16, 7.29], [-6.53, 7.58, 7.21], [2.18, 4.73, 7.2], [2.17, 3.08, 9.27], [-0.0, 4.63, 9.35], [0.0, 1.53, 9.35], [4.35, 6.16, 11.54], [-6.53, 7.7, 11.51], [2.18, 4.61, 11.51], [-6.53, 9.23, 13.71], [0.0, 4.62, 13.71], [0.0, 1.54, 13.71], [0.0, 0.0, 15.88], [-6.53, 7.69, 15.88], [2.18, 4.62, 15.88], [2.18, 3.08, 18.06], [0.0, 4.62, 18.06], [-0.0, 1.54, 18.06], [-4.35, 12.31, 20.26], [-6.53, 7.7, 20.25], [2.18, 4.61, 20.25], [-6.53, 9.23, 22.53], [0.01, 4.61, 22.39], [-0.0, 1.5, 22.46], [-4.33, 12.27, 24.56], [-6.52, 7.57, 24.56], [2.15, 4.73, 24.58], [-0.0, 6.16, 7.29], [2.18, 7.58, 7.21], [-2.18, 4.73, 7.2], [-2.18, 3.08, 9.27], [-4.35, 4.63, 9.35], [0.0, 7.68, 9.35], [-0.0, 6.16, 11.54], [-2.18, 1.55, 11.51], [-2.18, 4.61, 11.51], [-2.18, 3.08, 13.71], [-4.35, 4.62, 13.71], [-0.0, 7.69, 13.71], [0.0, 6.16, 15.88], [-2.18, 1.54, 15.88], [-2.18, 4.62, 15.88], [-2.18, 3.08, 18.06], [-4.35, 4.62, 18.06], [0.0, 7.69, 18.06], [0.0, 6.15, 20.22], [-2.17, 1.54, 20.24], [-2.17, 4.61, 20.24], [-2.16, 3.07, 22.49], [-4.35, 4.62, 22.41], [0.01, 7.7, 22.38], [-0.02, 6.17, 24.43], [2.19, 7.62, 24.62], [-2.17, 4.72, 24.51], [1.08, 2.65, 50.4], [-1.2, 6.62, 49.49], [-3.58, 3.47, 49.5], [-3.38, 5.71, 50.04], [-2.06, 2.6, 47.96], [0.28, 3.24, 48.09], [-4.2, 6.43, 47.96], [0.15, 5.63, 47.81], [-3.15, 5.69, 45.96], [-3.1, 3.31, 45.87], [-0.94, 6.36, 45.89], [1.18, 2.52, 45.89], [0.1, 5.6, 43.95], [-4.18, 6.36, 43.89], [0.16, 3.29, 43.9], [-2.03, 2.58, 43.84], [1.23, 2.58, 41.93], [-0.92, 6.36, 41.88], [-3.1, 3.29, 41.88], [-3.16, 5.6, 41.83], [-2.08, 2.52, 39.92], [0.17, 3.28, 39.87], [-4.19, 6.37, 39.87], [0.14, 5.66, 39.82], [-3.12, 5.66, 37.91], [-3.09, 3.28, 37.85], [-0.93, 6.37, 37.86], [1.19, 2.52, 37.8], [0.1, 5.6, 35.89], [-4.18, 6.36, 35.84], [0.16, 3.29, 35.84], [-2.03, 2.58, 35.79], [1.23, 2.58, 33.88], [-0.92, 6.36, 33.82], [-3.1, 3.29, 33.83], [-3.16, 5.6, 33.77], [-2.09, 2.52, 31.83], [0.17, 3.3, 31.84], [-4.21, 6.36, 31.84], [0.12, 5.68, 31.77], [-3.12, 5.64, 29.91], [-2.89, 3.24, 29.57], [-0.96, 6.46, 29.82], [1.19, 2.59, 29.76], [-0.1, 5.67, 27.81], [2.07, 6.64, 28.24], [-0.39, 3.42, 28.25], [-2.16, 2.61, 27.19], [-1.1, 8.8, 50.4], [-7.73, 6.62, 49.49], [-5.76, 9.62, 49.5], [3.15, 5.71, 50.04], [-4.24, 8.76, 47.96], [-1.9, 9.39, 48.09], [2.32, 6.43, 47.96], [-6.38, 5.63, 47.81], [3.37, 5.69, 45.96], [-5.27, 9.46, 45.87], [-7.47, 6.36, 45.89], [-1.0, 8.68, 45.89], [-6.43, 5.6, 43.95], [2.35, 6.36, 43.89], [-2.01, 9.45, 43.9], [-4.21, 8.73, 43.84], [-0.94, 8.74, 41.93], [-7.44, 6.36, 41.88], [-5.28, 9.44, 41.88], [3.36, 5.6, 41.83], [-4.26, 8.67, 39.92], [-2.01, 9.44, 39.87], [2.34, 6.37, 39.87], [-6.38, 5.66, 39.82], [3.41, 5.66, 37.91], [-5.27, 9.44, 37.85], [-7.45, 6.37, 37.86], [-0.99, 8.67, 37.8], [-6.43, 5.6, 35.89], [2.35, 6.36, 35.84], [-2.01, 9.45, 35.84], [-4.21, 8.73, 35.79], [-0.94, 8.74, 33.88], [-7.44, 6.36, 33.82], [-5.28, 9.44, 33.83], [3.36, 5.6, 33.77], [-4.26, 8.67, 31.82], [-2.0, 9.45, 31.83], [2.32, 6.36, 31.83], [-6.41, 5.67, 31.77], [3.42, 5.63, 29.9], [-5.18, 9.4, 29.61], [-7.46, 6.43, 29.8], [-0.91, 8.79, 29.75], [-6.62, 5.7, 27.71], [-4.48, 6.69, 28.27], [-2.44, 9.61, 28.2], [-4.33, 8.84, 27.3]], "relaxed_positions_A": [[-4.35, 6.16, 7.29], [-2.18, 7.58, 7.21], [-6.53, 4.73, 7.2], [-2.18, 9.23, 9.27], [-4.35, 10.78, 9.35], [-4.35, 7.68, 9.35], [-4.35, 6.16, 11.54], [-2.18, 7.7, 11.51], [-2.18, 10.77, 11.51], [-2.18, 9.23, 13.71], [-4.35, 10.77, 13.71], [-4.35, 7.69, 13.71], [-4.35, 6.16, 15.88], [-2.18, 7.69, 15.88], [-6.53, 4.62, 15.88], [-2.18, 9.23, 18.06], [-4.35, 10.77, 18.06], [-4.35, 7.69, 18.06], [-4.35, 6.16, 20.22], [-2.18, 7.7, 20.25], [-2.18, 10.77, 20.25], [-2.18, 9.24, 22.48], [-4.35, 10.78, 22.45], [-4.35, 7.68, 22.42], [-4.34, 6.15, 24.47], [-2.18, 7.61, 24.54], [-6.5, 4.68, 24.59], [4.35, 6.16, 7.29], [-6.53, 7.58, 7.21], [2.18, 4.73, 7.2], [2.17, 3.08, 9.27], [-0.0, 4.63, 9.35], [0.0, 1.53, 9.35], [4.35, 6.16, 11.54], [-6.53, 7.7, 11.51], [2.18, 4.61, 11.51], [-6.53, 9.23, 13.71], [0.0, 4.62, 13.71], [0.0, 1.54, 13.71], [0.0, 0.0, 15.88], [-6.53, 7.69, 15.88], [2.18, 4.62, 15.88], [2.18, 3.08, 18.06], [0.0, 4.62, 18.06], [0.0, 1.54, 18.06], [-4.35, 12.31, 20.24], [-6.53, 7.7, 20.27], [2.18, 4.61, 20.26], [-6.53, 9.23, 22.51], [0.01, 4.61, 22.38], [-0.0, 1.5, 22.46], [-4.33, 12.28, 24.55], [-6.52, 7.58, 24.57], [2.16, 4.74, 24.58], [-0.0, 6.16, 7.29], [2.18, 7.58, 7.21], [-2.18, 4.73, 7.2], [-2.18, 3.08, 9.27], [-4.35, 4.63, 9.35], [0.0, 7.68, 9.35], [-0.0, 6.16, 11.54], [-2.18, 1.55, 11.51], [-2.18, 4.61, 11.51], [-2.18, 3.08, 13.71], [-4.35, 4.62, 13.71], [0.0, 7.69, 13.71], [0.0, 6.16, 15.88], [-2.18, 1.54, 15.88], [-2.18, 4.62, 15.88], [-2.18, 3.08, 18.06], [-4.35, 4.62, 18.06], [0.0, 7.69, 18.06], [0.0, 6.15, 20.21], [-2.17, 1.54, 20.25], [-2.17, 4.61, 20.25], [-2.16, 3.07, 22.47], [-4.35, 4.62, 22.41], [0.01, 7.7, 22.38], [-0.02, 6.17, 24.42], [2.19, 7.64, 24.63], [-2.17, 4.71, 24.51], [1.08, 2.66, 50.4], [-1.19, 6.63, 49.5], [-3.58, 3.48, 49.5], [-3.37, 5.72, 50.04], [-2.06, 2.61, 47.97], [0.28, 3.25, 48.1], [-4.2, 6.44, 47.96], [0.16, 5.63, 47.82], [-3.15, 5.69, 45.97], [-3.09, 3.32, 45.88], [-0.94, 6.37, 45.89], [1.18, 2.53, 45.9], [0.1, 5.6, 43.95], [-4.18, 6.37, 43.9], [0.17, 3.3, 43.9], [-2.03, 2.59, 43.85], [1.24, 2.59, 41.94], [-0.91, 6.37, 41.88], [-3.1, 3.3, 41.89], [-3.16, 5.6, 41.83], [-2.08, 2.53, 39.93], [0.17, 3.29, 39.87], [-4.19, 6.37, 39.87], [0.15, 5.66, 39.82], [-3.12, 5.67, 37.91], [-3.09, 3.29, 37.86], [-0.92, 6.37, 37.86], [1.19, 2.53, 37.81], [0.1, 5.6, 35.9], [-4.18, 6.37, 35.84], [0.17, 3.3, 35.85], [-2.03, 2.59, 35.79], [1.24, 2.59, 33.88], [-0.91, 6.37, 33.83], [-3.1, 3.3, 33.83], [-3.16, 5.6, 33.78], [-2.09, 2.53, 31.83], [0.17, 3.3, 31.83], [-4.21, 6.36, 31.84], [0.11, 5.69, 31.76], [-3.13, 5.63, 29.9], [-2.89, 3.24, 29.57], [-0.96, 6.45, 29.8], [1.21, 2.58, 29.74], [-0.12, 5.65, 27.79], [2.06, 6.63, 28.21], [-0.38, 3.4, 28.25], [-2.19, 2.63, 27.18], [-1.09, 8.81, 50.4], [-7.72, 6.63, 49.5], [-5.76, 9.63, 49.5], [3.16, 5.72, 50.04], [-4.23, 8.76, 47.97], [-1.9, 9.4, 48.1], [2.33, 6.44, 47.96], [-6.37, 5.63, 47.82], [3.38, 5.69, 45.97], [-5.27, 9.47, 45.88], [-7.47, 6.37, 45.89], [-0.99, 8.68, 45.9], [-6.43, 5.6, 43.95], [2.35, 6.37, 43.9], [-2.01, 9.45, 43.9], [-4.2, 8.74, 43.85], [-0.94, 8.74, 41.94], [-7.44, 6.37, 41.88], [-5.27, 9.45, 41.89], [3.37, 5.6, 41.83], [-4.25, 8.68, 39.93], [-2.0, 9.44, 39.87], [2.34, 6.37, 39.87], [-6.38, 5.66, 39.82], [3.41, 5.67, 37.91], [-5.26, 9.45, 37.86], [-7.45, 6.37, 37.86], [-0.98, 8.68, 37.81], [-6.43, 5.6, 35.9], [2.35, 6.37, 35.84], [-2.01, 9.45, 35.85], [-4.2, 8.74, 35.79], [-0.94, 8.74, 33.88], [-7.44, 6.37, 33.83], [-5.27, 9.45, 33.83], [3.37, 5.6, 33.78], [-4.27, 8.68, 31.82], [-2.0, 9.46, 31.82], [2.32, 6.36, 31.83], [-6.42, 5.68, 31.76], [3.41, 5.62, 29.89], [-5.16, 9.39, 29.6], [-7.47, 6.41, 29.78], [-0.91, 8.78, 29.73], [-6.64, 5.71, 27.68], [-4.49, 6.7, 28.26], [-2.45, 9.61, 28.18], [-4.35, 8.86, 27.28]], "largest_force_eV_per_A": 0.071}, "run_times": ["structure search with the learned potential PET-MAD and D3 (177 atoms): 408 s on 16 vCPUs (AMD EPYC).", "r²SCAN+rVV10 potentials and edges of a bulk crystal in our DFT code, 2 runs (3 to 8 atoms): 8 to 10 s each on 16 vCPUs (AMD EPYC).", "HSE06 band edges of a bulk crystal in our DFT code, 2 runs (3 to 8 atoms): 6 to 18 s each on 16 vCPUs (AMD EPYC, Intel Xeon).", "r²SCAN+rVV10 relaxation of a slab in our DFT code, 3 runs (81 to 177 atoms): 47 to 243 s each on 16 vCPUs (AMD EPYC, Intel Xeon).", "r²SCAN+rVV10 single point of a slab in our DFT code, 3 runs (81 to 177 atoms): 66 to 230 s each on 16 vCPUs (AMD EPYC, Intel Xeon)."]}